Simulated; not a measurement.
{"series": "Paramagnetic pairs with an interstitial O in monoclinic ZrO₂, at the charge -1", "what_changes": "its partner (a small v is a vacancy)", "about": "These values are gathered from the members' own records, and the series may have further members that aren't given here. A pair of members is compared in the methods that have both. The methods disagree on it if two put it in opposite orders, each by more than any stated margin, and it's otherwise too close to tell if one is within that margin. Signs are counted likewise. A percentage is null where the mean size is within the margin. Agreement between methods doesn't show that they're right.", "quantities": [{"quantity": "the principal hyperfine coupling of ¹⁷O, for the shell and along the axis where it's largest in HSE06, in MHz", "methods_and_checks": ["These are calculated by DFT in VASP, in HSE06, a dielectric-dependent PBE0, r²SCAN and PBEsol, all at HSE06's static structure, with no spin–orbit coupling. Even in the hybrids, a small isotropic part can be off by tens of per cent or more for that reason, as each record's tests on radicals show. Each cell has one k-point. For the same spin density a coupling goes as 1/S. Against measured couplings, HSE06's median error in size was 7% for nuclei other than transition-metal guests' own, which passed our check, and 39% for those, which missed it: d³ and d⁵ ions were too small, and the d⁷ and d⁸ ions of Co, Ni and Cu too large."], "members": [{"member": "Hf_Zr, S = 1/2", "note": "a small coupling of Zr is rough; never the lowest charge", "HSE06": -251.0, "DD-PBE0": -243.0, "r²SCAN": -274.0, "PBEsol": -204.0}, {"member": "Si_Zr, S = 1/2", "note": "a small coupling of Zr is rough; never the lowest charge", "HSE06": -252.0, "DD-PBE0": -245.0, "r²SCAN": -266.0, "PBEsol": -209.0}, {"member": "Ti_Zr, S = 1/2", "note": "a small coupling of Zr is rough; never the lowest charge", "HSE06": -249.0, "DD-PBE0": -241.0, "r²SCAN": -272.0, "PBEsol": -202.0}], "agreement": {"margin": 1.0, "all methods": {"on_each_member's_sign": {"agree": 3, "disagree": 0}, "on_each_pair's_order": {"agree": 1, "disagree": 2}}, "DD-PBE0 against HSE06": {"on_each_member's_sign": {"agree": 3, "disagree": 0}, "on_each_pair's_order": {"agree": 2, "disagree": 0, "too_close_to_tell": 1}, "mean_difference": 7.67, "mean_absolute_difference_as_percent_of_the_mean_size": 3.1, "mean_absolute_difference_in_changes_between_members_as_percent_of_their_mean_size": 33.3}, "r²SCAN against HSE06": {"on_each_member's_sign": {"agree": 3, "disagree": 0}, "on_each_pair's_order": {"agree": 1, "disagree": 1, "too_close_to_tell": 1}, "mean_difference": -20.0, "mean_absolute_difference_as_percent_of_the_mean_size": 8.0, "mean_absolute_difference_in_changes_between_members_as_percent_of_their_mean_size": 300.0}, "PBEsol against HSE06": {"on_each_member's_sign": {"agree": 3, "disagree": 0}, "on_each_pair's_order": {"agree": 2, "disagree": 0, "too_close_to_tell": 1}, "mean_difference": 45.7, "mean_absolute_difference_as_percent_of_the_mean_size": 18.2, "mean_absolute_difference_in_changes_between_members_as_percent_of_their_mean_size": 133.3}}}, {"quantity": "the principal hyperfine coupling of ⁹¹Zr, for the shell and along the axis where it's largest in HSE06, in MHz", "methods_and_checks": ["These are calculated by DFT in VASP, in HSE06, a dielectric-dependent PBE0, r²SCAN and PBEsol, all at HSE06's static structure, with no spin–orbit coupling. Even in the hybrids, a small isotropic part can be off by tens of per cent or more for that reason, as each record's tests on radicals show. Each cell has one k-point. For the same spin density a coupling goes as 1/S. Against measured couplings, HSE06's median error in size was 7% for nuclei other than transition-metal guests' own, which passed our check, and 39% for those, which missed it: d³ and d⁵ ions were too small, and the d⁷ and d⁸ ions of Co, Ni and Cu too large."], "members": [{"member": "Hf_Zr, S = 1/2", "note": "a small coupling of Zr is rough; never the lowest charge", "HSE06": 16.2, "DD-PBE0": 15.5, "r²SCAN": 14.8, "PBEsol": 12.5}, {"member": "Si_Zr, S = 1/2", "note": "a small coupling of Zr is rough; never the lowest charge", "HSE06": 12.4, "DD-PBE0": 11.6, "r²SCAN": 11.2, "PBEsol": 10.1}, {"member": "Ti_Zr, S = 1/2", "note": "a small coupling of Zr is rough; never the lowest charge", "HSE06": 16.1, "DD-PBE0": 15.3, "r²SCAN": 14.7, "PBEsol": 13.5}], "agreement": {"margin": 1.0, "all methods": {"on_each_member's_sign": {"agree": 3, "disagree": 0}, "on_each_pair's_order": {"agree": 2, "disagree": 0, "too_close_to_tell": 1}}, "DD-PBE0 against HSE06": {"on_each_member's_sign": {"agree": 3, "disagree": 0}, "on_each_pair's_order": {"agree": 2, "disagree": 0, "too_close_to_tell": 1}, "mean_difference": -0.767, "mean_absolute_difference_as_percent_of_the_mean_size": 5.1, "mean_absolute_difference_in_changes_between_members_as_percent_of_their_mean_size": 2.6}, "r²SCAN against HSE06": {"on_each_member's_sign": {"agree": 3, "disagree": 0}, "on_each_pair's_order": {"agree": 2, "disagree": 0, "too_close_to_tell": 1}, "mean_difference": -1.33, "mean_absolute_difference_as_percent_of_the_mean_size": 8.9, "mean_absolute_difference_in_changes_between_members_as_percent_of_their_mean_size": 5.3}, "PBEsol against HSE06": {"on_each_member's_sign": {"agree": 3, "disagree": 0}, "on_each_pair's_order": {"agree": 2, "disagree": 0, "too_close_to_tell": 1}, "mean_difference": -2.87, "mean_absolute_difference_as_percent_of_the_mean_size": 19.2, "mean_absolute_difference_in_changes_between_members_as_percent_of_their_mean_size": 36.8}}}]}